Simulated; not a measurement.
{"material": "P6₃mc InN(11-20) on I4/mcm RbN₃(112)", "family": "junctions of semiconductors and insulators", "design": {"substrate": "RbN3", "film": "InN", "fit": 1}, "method": "One abrupt interface between two stoichiometric slabs in vacuum, at 0 K, with the film strained to the substrate. Indices are on the axes of each space group's standard setting. Each crystal was relaxed beforehand in r²SCAN+rVV10 in VASP. The learned potential PET-MAD ranked its faces and endings, and with D3 chose the arrangement, and but for magnetic metals and some other magnets set the film's thinning and inner displacements and each slab's far face, which DFT holds as they are. r²SCAN+rVV10 in our DFT code (PAW, 480 eV, dipole correction) relaxed up to 6 Å on each side of the interface, and the same atoms of each slab alone, for up to three pairs of endings. The values are those of the pair with the highest work of separation less the cost of its two cuts, which is the potential's less what the bare slabs gain in DFT. Band edges are those of the unstrained bulk crystals in HSE06, plus any spin–orbit shift from r²SCAN in VASP, lined up by the atoms' potentials in each slab's middle, and followed to the interface along any field there.", "check_against_measurements": {"summary": "The valence offsets were compared with published measurements on 103 pairs, whatever face was measured, and the conduction offsets on 40, many of them derived from measured gaps. They were 0.91 and 0.93 eV off (root mean square). Half of the valence offsets were within 0.38 eV, but 19 missed by over 1 eV, and the worst by 3.9 eV. Sorted afterwards, those with a face that is said to be made neutral by a partly filled plane, or with a warning of a field, did no better than predicting no change, and those with a gap of over 6 eV were about 1.2 eV off. The work and the dipole are unchecked. About a fifth of the library was added after this comparison: most of its magnets, ordered alloys and semimetals, every crystal of over 24 atoms, and those with Pr, Nd or a noble gas.", "properties": {"valence offset": {"bar": "missed, with a mean error in a change of 0.92 eV, against a bar of 0.35 and 1.76 for predicting no change", "least_change_taken_as_resolved": "0.95 eV"}, "conduction offset": {"bar": "missed, with a mean error in a change of 0.70 eV, against a bar of 0.35 and 1.42 for predicting no change", "least_change_taken_as_resolved": "0.95 eV"}}}, "warnings": ["Nothing tests how far the two crystals would react in time, or whether this interface could be grown. Other faces, endings or oxygen contents can give very different values."], "caution": "Some of these results are doubtful; see the notes after them.", "substrate": {"formula": "RbN3", "space_group": "I4/mcm", "lattice_lengths_A": [6.255, 6.255, 7.357], "face": "(112)", "cells_in_the_ending": 1, "outer_planes_before_relaxing": "N, Rb₂N₄ at 0.8 Å, N at 1.5 Å, N at 2.8 Å", "on_the_relaxed_bare_face": "each element's outermost atom lies at a depth of 0.0 Å for N and 0.5 Å for Rb", "hse06_gap_eV": 5.56, "r2scan_rvv10_gap_without_spin_orbit_coupling_eV": 4.67, "spin_orbit_coupling_included": true, "bare_ionisation_energy_eV": 5.43, "bare_electron_affinity_eV": -0.13}, "film": {"formula": "InN", "space_group": "P6_3mc", "lattice_lengths_A": [3.54, 3.54, 5.723], "face": "(11-20)", "cells_in_the_ending": 1, "outer_planes_before_relaxing": "In₂N₂, In₂N₂ at 1.8 Å", "on_the_relaxed_bare_face": "each element's outermost atom lies at a depth of 0.0 Å for N and 0.2 Å for In", "note": "The lattice lengths are the unstrained crystal's, and the bare levels the strained film's.", "hse06_gap_eV": 0.68, "r2scan_rvv10_gap_without_spin_orbit_coupling_eV": 0.04, "spin_orbit_coupling_included": true, "bare_ionisation_energy_eV": 5.91, "bare_electron_affinity_eV": 5.23}, "fit": "3 cells of InN(11-20) on 2 of RbN₃(112), with [0001] along [11-1], in 101.8 Å² and 268 atoms; the film is strained by +0.5% and −3.8% in the plane and +1.9% along its normal", "values": {"valence_offset_eV": 1.36, "conduction_offset_eV": -3.51, "work_of_separation_J_per_m2": 0.56, "shortest_distance_across_A": 2.37, "interface_dipole_eV": 1.85, "alignment": "straddling (type I), with the lower conduction edge in InN and the higher valence edge in InN"}, "standard_errors": {}, "definitions": {"valence_offset_eV": "The film's valence edge less the substrate's.", "conduction_offset_eV": "The film's conduction edge less the substrate's.", "work_of_separation_J_per_m2": "The energy to part the interface into two relaxed slabs, with the film still strained.", "shortest_distance_across_A": "The shortest distance between an atom of the substrate and one of the film.", "interface_dipole_eV": "How far joining raises the film's levels against the substrate's, from where a common vacuum level puts them."}, "search": ["the learned potential PET-MAD, with D3's dispersion, relaxed 32 placings, and has a work of separation of 0.51 J/m² for this one", "RbN₃ ends, before relaxing and in one cell of its face, in N, Rb₂N₄ at 0.8 Å, N at 1.5 Å, N at 2.8 Å", "InN ends, before relaxing and in one cell of its face, in In₂N₂, In₂N₂ at 1.8 Å"], "other_endings": [], "bonding": "shortest distance across 2.37 Å (In–N, the film's atom first); contacts within 1.17 times their covalent radii and 0.7 Å of both atoms' shortest: In–N 2.9 per nm² at 2.37–2.46 Å, N–Rb 3.9 per nm² at 2.88–3.18 Å, In–Rb 1.0 per nm² at 3.61 Å", "structure": {"cell_A": [[5.753, 0.0, 0.0], [0.0, 17.692, 0.0], [0.0, 0.0, 56.0]], "symbols": "N Rb Rb N N N N N N Rb Rb N N N N N N Rb Rb N N N N N N Rb Rb N N N N N N Rb Rb N N N N N N Rb Rb N N N N N N Rb Rb N N N N N N Rb Rb N N N N N N Rb Rb N N N N N N Rb Rb N N N N N N Rb Rb N N N N N N Rb Rb N N N N N N Rb Rb N N N N N N Rb Rb N N N N N In In N N In In N N In In N N In In N N In In N N In In N N In In N N In In N N In In N N In In N N In In N N In In N N In In N N In In N N In In N N In In N N In In N N In In N N In In N N In In N N In In N N In In N N In In N N In In N N In In N N In In N N In In N N In In N N In In N N In In N N In In N N In In N N In In N N In In N N In In N N In In N N In In N N In In N N In In N N", "substrate_atoms": 112, "positions_from_the_learned_potential_A": [[0.12, 6.64, 6.99], [1.95, 17.66, 7.42], [1.95, 4.46, 7.42], [4.86, 6.64, 7.56], [4.84, 2.22, 7.51], [4.84, 1.04, 7.52], [4.85, 3.39, 7.49], [3.83, 6.64, 8.15], [2.27, 2.22, 9.43], [4.3, 4.43, 10.29], [4.29, 17.69, 10.3], [1.41, 2.22, 10.23], [1.42, 6.63, 10.26], [1.42, 5.46, 10.27], [1.42, 7.81, 10.26], [0.55, 2.22, 11.03], [4.71, 6.63, 12.39], [0.92, -0.0, 13.14], [0.92, 4.42, 13.14], [3.8, 6.63, 13.14], [3.8, 2.21, 13.14], [3.8, 1.03, 13.14], [3.8, 3.39, 13.14], [2.89, 6.63, 13.9], [1.31, 2.21, 15.22], [3.27, 4.42, 15.97], [3.27, -0.0, 15.97], [0.4, 2.21, 15.97], [0.4, 6.63, 15.97], [0.4, 5.45, 15.97], [0.4, 7.82, 15.97], [5.24, 2.21, 16.73], [3.66, 6.63, 18.04], [5.62, -0.0, 18.8], [5.62, 4.42, 18.8], [2.75, 6.63, 18.8], [2.75, 2.21, 18.8], [2.75, 1.03, 18.8], [2.75, 3.39, 18.8], [1.84, 6.63, 19.56], [0.29, 2.21, 20.9], [2.13, 4.44, 21.64], [2.33, 0.03, 21.72], [5.17, 2.24, 21.69], [4.97, 6.64, 21.56], [4.96, 5.46, 21.57], [4.98, 7.82, 21.55], [4.3, 2.25, 22.47], [2.18, 6.7, 23.85], [4.8, 0.0, 24.78], [3.94, 4.42, 24.65], [1.05, 6.68, 24.18], [1.38, 2.4, 24.78], [1.9, 1.46, 24.33], [0.88, 3.37, 25.25], [5.68, 6.67, 24.49], [0.12, 15.49, 6.99], [1.95, 8.81, 7.42], [1.95, 13.31, 7.42], [4.86, 15.49, 7.56], [4.84, 11.06, 7.51], [4.84, 9.88, 7.52], [4.85, 12.24, 7.49], [3.83, 15.49, 8.15], [2.27, 11.06, 9.43], [4.3, 13.28, 10.29], [4.29, 8.84, 10.3], [1.41, 11.06, 10.23], [1.42, 15.48, 10.26], [1.42, 14.3, 10.27], [1.42, 16.65, 10.26], [0.55, 11.06, 11.03], [4.71, 15.48, 12.39], [0.92, 8.85, 13.14], [0.92, 13.27, 13.14], [3.8, 15.48, 13.14], [3.8, 11.06, 13.14], [3.8, 9.87, 13.14], [3.8, 12.24, 13.14], [2.89, 15.48, 13.9], [1.31, 11.06, 15.22], [3.27, 13.27, 15.97], [3.27, 8.85, 15.97], [0.4, 11.06, 15.97], [0.4, 15.48, 15.97], [0.4, 14.3, 15.97], [0.4, 16.66, 15.97], [5.24, 11.06, 16.73], [3.66, 15.48, 18.04], [5.62, 8.85, 18.8], [5.62, 13.27, 18.8], [2.75, 15.48, 18.8], [2.75, 11.06, 18.8], [2.75, 9.87, 18.8], [2.75, 12.24, 18.8], [1.84, 15.48, 19.56], [0.34, 11.09, 20.95], [2.41, 13.35, 21.64], [2.13, 8.78, 21.57], [5.12, 11.07, 21.61], [5.25, 15.45, 21.84], [5.3, 14.27, 21.84], [5.2, 16.62, 21.82], [4.15, 11.04, 22.27], [2.71, 15.39, 23.98], [4.07, 8.95, 24.41], [5.23, 12.89, 24.58], [1.79, 15.43, 24.69], [1.88, 10.82, 25.47], [1.01, 10.04, 25.5], [2.75, 11.6, 25.38], [0.81, 15.5, 25.35], [2.91, 7.15, 48.77], [0.03, 8.76, 48.76], [0.89, 6.88, 49.01], [3.76, 9.03, 49.01], [3.06, 9.93, 47.2], [0.18, 5.98, 47.2], [0.9, 9.87, 47.16], [3.78, 6.04, 47.16], [3.05, 6.96, 45.34], [0.17, 8.95, 45.34], [0.89, 6.92, 45.37], [3.76, 8.99, 45.37], [3.06, 9.9, 43.56], [0.18, 6.01, 43.56], [0.9, 9.89, 43.56], [3.77, 6.02, 43.56], [3.06, 6.95, 41.76], [0.18, 8.96, 41.76], [0.9, 6.94, 41.76], [3.77, 8.97, 41.76], [3.06, 9.9, 39.96], [0.18, 6.01, 39.96], [0.9, 9.89, 39.96], [3.77, 6.02, 39.96], [3.06, 6.95, 38.15], [0.18, 8.96, 38.15], [0.9, 6.94, 38.15], [3.77, 8.97, 38.15], [3.06, 9.9, 36.35], [0.18, 6.01, 36.35], [0.9, 9.89, 36.35], [3.77, 6.02, 36.35], [3.06, 6.95, 34.55], [0.18, 8.96, 34.55], [0.9, 6.94, 34.55], [3.77, 8.97, 34.55], [3.06, 9.9, 32.74], [0.18, 6.01, 32.74], [0.9, 9.89, 32.74], [3.77, 6.02, 32.74], [3.07, 6.97, 30.97], [0.2, 8.96, 30.94], [0.91, 6.93, 30.95], [3.78, 8.99, 30.93], [3.1, 9.95, 29.1], [0.23, 5.99, 29.12], [0.93, 9.92, 29.15], [3.83, 6.01, 29.18], [2.99, 7.16, 27.6], [0.18, 8.85, 27.46], [0.98, 6.92, 27.38], [3.86, 9.02, 27.31], [2.91, 1.25, 48.77], [0.03, 2.86, 48.76], [0.89, 0.98, 49.01], [3.76, 3.13, 49.01], [3.06, 4.04, 47.2], [0.18, 0.08, 47.2], [0.9, 3.97, 47.16], [3.78, 0.14, 47.16], [3.05, 1.07, 45.34], [0.17, 3.05, 45.34], [0.89, 1.03, 45.37], [3.76, 3.09, 45.37], [3.06, 4.01, 43.56], [0.18, 0.11, 43.56], [0.9, 3.99, 43.56], [3.77, 0.13, 43.56], [3.06, 1.06, 41.76], [0.18, 3.06, 41.76], [0.9, 1.04, 41.76], [3.77, 3.08, 41.76], [3.06, 4.01, 39.96], [0.18, 0.11, 39.96], [0.9, 3.99, 39.96], [3.77, 0.13, 39.96], [3.06, 1.06, 38.15], [0.18, 3.06, 38.15], [0.9, 1.04, 38.15], [3.77, 3.08, 38.15], [3.06, 4.01, 36.35], [0.18, 0.11, 36.35], [0.9, 3.99, 36.35], [3.77, 0.13, 36.35], [3.06, 1.06, 34.55], [0.18, 3.06, 34.55], [0.9, 1.04, 34.55], [3.77, 3.08, 34.55], [3.06, 4.01, 32.74], [0.18, 0.11, 32.74], [0.9, 3.99, 32.74], [3.77, 0.13, 32.74], [3.04, 1.07, 30.98], [0.18, 3.07, 30.94], [0.88, 1.05, 30.95], [3.77, 3.09, 30.94], [3.08, 4.03, 29.1], [0.15, 0.09, 29.15], [0.92, 3.96, 29.12], [3.75, 0.13, 29.18], [2.84, 1.25, 27.63], [0.09, 2.92, 27.44], [0.82, 0.94, 27.33], [3.76, 3.09, 27.29], [2.91, 13.05, 48.77], [0.03, 14.65, 48.76], [0.89, 12.77, 49.01], [3.76, 14.93, 49.01], [3.06, 15.83, 47.2], [0.18, 11.87, 47.2], [0.9, 15.77, 47.16], [3.78, 11.94, 47.16], [3.05, 12.86, 45.34], [0.17, 14.84, 45.34], [0.89, 12.82, 45.37], [3.76, 14.88, 45.37], [3.06, 15.8, 43.56], [0.18, 11.91, 43.56], [0.9, 15.79, 43.56], [3.77, 11.92, 43.56], [3.06, 12.85, 41.76], [0.18, 14.86, 41.76], [0.9, 12.84, 41.76], [3.77, 14.87, 41.76], [3.06, 15.8, 39.96], [0.18, 11.91, 39.96], [0.9, 15.79, 39.96], [3.77, 11.92, 39.96], [3.06, 12.85, 38.15], [0.18, 14.86, 38.15], [0.9, 12.84, 38.15], [3.77, 14.87, 38.15], [3.06, 15.8, 36.35], [0.18, 11.91, 36.35], [0.9, 15.79, 36.35], [3.77, 11.92, 36.35], [3.06, 12.85, 34.55], [0.18, 14.86, 34.55], [0.9, 12.84, 34.55], [3.77, 14.87, 34.55], [3.06, 15.8, 32.74], [0.18, 11.91, 32.74], [0.9, 15.79, 32.74], [3.77, 11.92, 32.74], [3.04, 12.86, 30.95], [0.17, 14.84, 30.95], [0.88, 12.83, 30.95], [3.76, 14.88, 30.94], [3.05, 15.8, 29.09], [0.16, 11.92, 29.1], [0.89, 15.79, 29.17], [3.75, 11.97, 29.12], [2.87, 13.05, 27.48], [0.07, 14.8, 27.46], [0.81, 12.85, 27.33], [3.75, 14.94, 27.26]], "relaxed_positions_A": [[0.12, 6.64, 6.99], [1.95, 17.66, 7.42], [1.95, 4.46, 7.42], [4.86, 6.64, 7.56], [4.84, 2.22, 7.51], [4.84, 1.04, 7.52], [4.85, 3.39, 7.49], [3.83, 6.64, 8.15], [2.27, 2.22, 9.43], [4.3, 4.43, 10.29], [4.29, 17.69, 10.3], [1.41, 2.22, 10.23], [1.42, 6.63, 10.26], [1.42, 5.46, 10.27], [1.42, 7.81, 10.26], [0.55, 2.22, 11.03], [4.71, 6.63, 12.39], [0.92, 0.0, 13.14], [0.92, 4.42, 13.14], [3.8, 6.63, 13.14], [3.8, 2.21, 13.14], [3.8, 1.03, 13.14], [3.8, 3.39, 13.14], [2.89, 6.63, 13.9], [1.31, 2.21, 15.22], [3.27, 4.42, 15.97], [3.27, 0.0, 15.97], [0.4, 2.21, 15.97], [0.4, 6.63, 15.97], [0.4, 5.45, 15.97], [0.4, 7.82, 15.97], [5.24, 2.21, 16.73], [3.66, 6.63, 18.04], [5.62, 0.0, 18.8], [5.62, 4.42, 18.8], [2.75, 6.63, 18.8], [2.75, 2.21, 18.8], [2.75, 1.03, 18.8], [2.75, 3.39, 18.8], [1.84, 6.63, 19.56], [0.27, 2.19, 20.86], [2.1, 4.43, 21.68], [2.34, 0.04, 21.71], [5.16, 2.24, 21.67], [4.93, 6.65, 21.49], [4.92, 5.48, 21.48], [4.94, 7.83, 21.5], [4.3, 2.27, 22.47], [2.21, 6.71, 23.75], [4.81, 0.05, 24.79], [3.88, 4.44, 24.71], [1.07, 6.66, 24.08], [1.34, 2.44, 24.7], [1.83, 1.49, 24.23], [0.85, 3.4, 25.19], [5.71, 6.62, 24.4], [0.12, 15.49, 6.99], [1.95, 8.81, 7.42], [1.95, 13.31, 7.42], [4.86, 15.49, 7.56], [4.84, 11.06, 7.51], [4.84, 9.88, 7.52], [4.85, 12.24, 7.49], [3.83, 15.49, 8.15], [2.27, 11.06, 9.43], [4.3, 13.28, 10.29], [4.29, 8.84, 10.3], [1.41, 11.06, 10.23], [1.42, 15.48, 10.26], [1.42, 14.3, 10.27], [1.42, 16.65, 10.26], [0.55, 11.06, 11.03], [4.71, 15.48, 12.39], [0.92, 8.85, 13.14], [0.92, 13.27, 13.14], [3.8, 15.48, 13.14], [3.8, 11.06, 13.14], [3.8, 9.87, 13.14], [3.8, 12.24, 13.14], [2.89, 15.48, 13.9], [1.31, 11.06, 15.22], [3.27, 13.27, 15.97], [3.27, 8.85, 15.97], [0.4, 11.06, 15.97], [0.4, 15.48, 15.97], [0.4, 14.3, 15.97], [0.4, 16.66, 15.97], [5.24, 11.06, 16.73], [3.66, 15.48, 18.04], [5.62, 8.85, 18.8], [5.62, 13.27, 18.8], [2.75, 15.48, 18.8], [2.75, 11.06, 18.8], [2.75, 9.87, 18.8], [2.75, 12.24, 18.8], [1.84, 15.48, 19.56], [0.3, 11.11, 20.93], [2.39, 13.35, 21.65], [2.09, 8.79, 21.58], [5.08, 11.07, 21.59], [5.25, 15.46, 21.82], [5.28, 14.28, 21.82], [5.21, 16.64, 21.81], [4.11, 11.04, 22.25], [2.68, 15.41, 23.9], [4.1, 8.91, 24.39], [5.24, 12.88, 24.59], [1.75, 15.45, 24.61], [1.88, 10.8, 25.39], [1.0, 10.03, 25.42], [2.77, 11.57, 25.34], [0.78, 15.51, 25.28], [2.93, 7.14, 48.74], [0.05, 8.75, 48.74], [0.91, 6.87, 48.99], [3.79, 9.02, 48.98], [3.08, 9.92, 47.17], [0.21, 5.97, 47.18], [0.92, 9.86, 47.14], [3.8, 6.03, 47.14], [3.07, 6.96, 45.32], [0.2, 8.94, 45.32], [0.91, 6.92, 45.35], [3.79, 8.98, 45.35], [3.08, 9.89, 43.54], [0.2, 6.0, 43.54], [0.92, 9.88, 43.54], [3.8, 6.02, 43.54], [3.08, 6.95, 41.73], [0.2, 8.95, 41.73], [0.92, 6.93, 41.73], [3.8, 8.96, 41.73], [3.08, 9.89, 39.93], [0.2, 6.0, 39.93], [0.92, 9.88, 39.93], [3.8, 6.02, 39.93], [3.08, 6.95, 38.13], [0.2, 8.95, 38.13], [0.92, 6.93, 38.13], [3.8, 8.96, 38.13], [3.08, 9.89, 36.32], [0.2, 6.0, 36.32], [0.92, 9.88, 36.32], [3.8, 6.02, 36.32], [3.08, 6.95, 34.52], [0.2, 8.95, 34.52], [0.92, 6.93, 34.52], [3.8, 8.96, 34.52], [3.08, 9.89, 32.72], [0.2, 6.0, 32.72], [0.92, 9.88, 32.72], [3.8, 6.02, 32.72], [3.09, 6.96, 30.94], [0.22, 8.96, 30.91], [0.93, 6.93, 30.92], [3.8, 8.99, 30.9], [3.11, 9.94, 29.07], [0.24, 5.99, 29.09], [0.95, 9.92, 29.12], [3.84, 6.0, 29.14], [3.0, 7.14, 27.56], [0.19, 8.86, 27.42], [0.97, 6.92, 27.33], [3.86, 9.01, 27.25], [2.93, 1.25, 48.74], [0.05, 2.85, 48.74], [0.91, 0.97, 48.99], [3.79, 3.13, 48.98], [3.08, 4.03, 47.17], [0.21, 0.07, 47.18], [0.92, 3.96, 47.14], [3.8, 0.13, 47.14], [3.07, 1.06, 45.32], [0.2, 3.04, 45.32], [0.91, 1.02, 45.35], [3.79, 3.08, 45.35], [3.08, 4.0, 43.54], [0.2, 0.1, 43.54], [0.92, 3.98, 43.54], [3.8, 0.12, 43.54], [3.08, 1.05, 41.73], [0.2, 3.05, 41.73], [0.92, 1.03, 41.73], [3.8, 3.07, 41.73], [3.08, 4.0, 39.93], [0.2, 0.1, 39.93], [0.92, 3.98, 39.93], [3.8, 0.12, 39.93], [3.08, 1.05, 38.13], [0.2, 3.05, 38.13], [0.92, 1.03, 38.13], [3.8, 3.07, 38.13], [3.08, 4.0, 36.32], [0.2, 0.1, 36.32], [0.92, 3.98, 36.32], [3.8, 0.12, 36.32], [3.08, 1.05, 34.52], [0.2, 3.05, 34.52], [0.92, 1.03, 34.52], [3.8, 3.07, 34.52], [3.08, 4.0, 32.72], [0.2, 0.1, 32.72], [0.92, 3.98, 32.72], [3.8, 0.12, 32.72], [3.06, 1.06, 30.95], [0.2, 3.06, 30.92], [0.9, 1.04, 30.93], [3.79, 3.08, 30.91], [3.09, 4.01, 29.08], [0.17, 0.1, 29.13], [0.93, 3.96, 29.09], [3.77, 0.11, 29.14], [2.85, 1.22, 27.58], [0.1, 2.92, 27.41], [0.82, 0.94, 27.29], [3.76, 3.08, 27.25], [2.93, 13.04, 48.74], [0.05, 14.64, 48.74], [0.91, 12.77, 48.99], [3.79, 14.92, 48.98], [3.08, 15.82, 47.17], [0.21, 11.87, 47.18], [0.92, 15.76, 47.14], [3.8, 11.93, 47.14], [3.07, 12.85, 45.32], [0.2, 14.83, 45.32], [0.91, 12.81, 45.35], [3.79, 14.88, 45.35], [3.08, 15.79, 43.54], [0.2, 11.9, 43.54], [0.92, 15.78, 43.54], [3.8, 11.91, 43.54], [3.08, 12.84, 41.73], [0.2, 14.85, 41.73], [0.92, 12.83, 41.73], [3.8, 14.86, 41.73], [3.08, 15.79, 39.93], [0.2, 11.9, 39.93], [0.92, 15.78, 39.93], [3.8, 11.91, 39.93], [3.08, 12.84, 38.13], [0.2, 14.85, 38.13], [0.92, 12.83, 38.13], [3.8, 14.86, 38.13], [3.08, 15.79, 36.32], [0.2, 11.9, 36.32], [0.92, 15.78, 36.32], [3.8, 11.91, 36.32], [3.08, 12.84, 34.52], [0.2, 14.85, 34.52], [0.92, 12.83, 34.52], [3.8, 14.86, 34.52], [3.08, 15.79, 32.72], [0.2, 11.9, 32.72], [0.92, 15.78, 32.72], [3.8, 11.91, 32.72], [3.06, 12.85, 30.93], [0.19, 14.84, 30.93], [0.9, 12.82, 30.92], [3.78, 14.87, 30.91], [3.06, 15.78, 29.06], [0.18, 11.93, 29.08], [0.91, 15.79, 29.14], [3.77, 11.95, 29.09], [2.88, 13.03, 27.45], [0.08, 14.81, 27.44], [0.81, 12.85, 27.28], [3.75, 14.93, 27.21]], "largest_force_eV_per_A": 0.058}, "notes_on_the_results": {"warnings": ["r²SCAN all but closes InN's gap, so its edges are less sure.", "The joined cell has rearranged, moving an atom of N in RbN₃ by 1.5 Å, and another search could end elsewhere."]}, "run_times": ["structure search with the learned potential PET-MAD and D3 (268 atoms): 913 s on 16 vCPUs (AMD EPYC).", "r²SCAN+rVV10 potentials and edges of a bulk crystal in our DFT code, 2 runs (4 to 8 atoms): 4 to 7 s each on 16 vCPUs (AMD EPYC).", "HSE06 band edges of a bulk crystal in our DFT code, 2 runs (4 to 8 atoms): 6 to 7 s each on 16 vCPUs (AMD EPYC).", "r²SCAN+rVV10 relaxation of a slab in our DFT code (268 atoms): 3,158 s on 60 vCPUs (Intel Xeon).", "r²SCAN+rVV10 single point of a slab in our DFT code (268 atoms): 251 s on 60 vCPUs (Intel Xeon).", "r²SCAN+rVV10 relaxation of a slab in our DFT code, 2 runs (112 to 156 atoms): 184 to 590 s each on 16 vCPUs (AMD EPYC, Intel Xeon).", "r²SCAN+rVV10 single point of a slab in our DFT code, 2 runs (112 to 156 atoms): 24 to 138 s each on 16 vCPUs (AMD EPYC)."]}